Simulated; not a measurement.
{"material": "Cm InGa₃N₄(010) [wurtzite (11-20)] on R-3m SrCN₂(01-12)", "family": "junctions of semiconductors and insulators", "design": {"substrate": "SrCN2", "film": "InGa3N4", "fit": 1}, "method": "One abrupt interface between two stoichiometric slabs in vacuum, at 0 K, with the film strained to the substrate. Indices are on the axes of each space group's standard setting. Each crystal was relaxed beforehand in r²SCAN+rVV10 in VASP. The learned potential PET-MAD ranked its faces and endings, and with D3 chose the arrangement, and but for magnetic metals and some other magnets set the film's thinning and inner displacements and each slab's far face, which DFT holds as they are. r²SCAN+rVV10 in our DFT code (PAW, 480 eV, dipole correction) relaxed up to 6 Å on each side of the interface, and the same atoms of each slab alone, for up to three pairs of endings. The values are those of the pair with the highest work of separation less the cost of its two cuts, which is the potential's less what the bare slabs gain in DFT. Band edges are those of the unstrained bulk crystals in HSE06, plus any spin–orbit shift from r²SCAN in VASP, lined up by the atoms' potentials in each slab's middle, and followed to the interface along any field there.", "check_against_measurements": {"summary": "The valence offsets were compared with published measurements on 103 pairs, whatever face was measured, and the conduction offsets on 40, many of them derived from measured gaps. They were 0.91 and 0.93 eV off (root mean square). Half of the valence offsets were within 0.38 eV, but 19 missed by over 1 eV, and the worst by 3.9 eV. Sorted afterwards, those with a face that is said to be made neutral by a partly filled plane, or with a warning of a field, did no better than predicting no change, and those with a gap of over 6 eV were about 1.2 eV off. The work and the dipole are unchecked. About a fifth of the library was added after this comparison: most of its magnets, ordered alloys and semimetals, every crystal of over 24 atoms, and those with Pr, Nd or a noble gas.", "properties": {"valence offset": {"bar": "missed, with a mean error in a change of 0.92 eV, against a bar of 0.35 and 1.76 for predicting no change", "least_change_taken_as_resolved": "0.95 eV"}, "conduction offset": {"bar": "missed, with a mean error in a change of 0.70 eV, against a bar of 0.35 and 1.42 for predicting no change", "least_change_taken_as_resolved": "0.95 eV"}}}, "known_limit": "Our DFT code often warns that a k-mesh, which is shifted off Γ, lacks the crystal's symmetry. For 107 bulk crystals with that warning, the HSE06 gaps were within 0.1 eV of VASP's. Its effect on the slabs is untested.", "warnings": ["InGa₃N₄ is a small ordered cell, which stands for a crystal whose mixed atoms are usually disordered. Its gap and band edges may differ from a random one's by a few tenths of an eV.", "Nothing tests how far the two crystals would react in time, or whether this interface could be grown. Other faces, endings or oxygen contents can give very different values."], "caution": "Some of these results are doubtful; see the notes after them.", "substrate": {"formula": "SrCN2", "space_group": "R-3m", "lattice_lengths_A": [3.952, 3.952, 15.122], "face": "(01-12)", "cells_in_the_ending": 1, "outer_planes_before_relaxing": "N, SrC at 0.5 Å, N at 1.0 Å", "on_the_relaxed_bare_face": "each element's outermost atom lies at a depth of 0.0 Å for N, 0.4 Å for C and 0.4 Å for Sr", "hse06_gap_eV": 4.41, "r2scan_rvv10_gap_without_spin_orbit_coupling_eV": 3.46, "spin_orbit_coupling_included": true, "bare_ionisation_energy_eV": 5.08, "bare_electron_affinity_eV": 0.68}, "film": {"formula": "InGa3N4", "space_group": "Cm", "lattice_lengths_A": [12.058, 3.263, 5.677], "face": "(010)", "cells_in_the_ending": 1, "outer_planes_before_relaxing": "InGa₃N₄, InGa₃N₄ at 1.6 Å", "on_the_relaxed_bare_face": "each element's outermost atom lies at a depth of 0.0 Å for N, 0.1 Å for In and 0.4 Å for Ga", "note": "The lattice lengths are the unstrained crystal's, and the bare levels the strained film's.", "hse06_gap_eV": 2.19, "r2scan_rvv10_gap_without_spin_orbit_coupling_eV": 1.36, "spin_orbit_coupling_included": true, "bare_ionisation_energy_eV": 6.3, "bare_electron_affinity_eV": 4.11}, "fit": "2 cells of InGa₃N₄(010) on 6 of SrCN₂(01-12), with [101] along [01-1-1], in 131.2 Å² and 368 atoms; the film is strained by +4.5% and +3.7% in the plane and −2.3% along its normal", "values": {"valence_offset_eV": 0.66, "conduction_offset_eV": -1.56, "work_of_separation_J_per_m2": 0.97, "shortest_distance_across_A": 2.09, "interface_dipole_eV": 1.87, "alignment": "straddling (type I), with the lower conduction edge in InGa₃N₄ and the higher valence edge in InGa₃N₄"}, "standard_errors": {}, "definitions": {"valence_offset_eV": "The film's valence edge less the substrate's.", "conduction_offset_eV": "The film's conduction edge less the substrate's.", "work_of_separation_J_per_m2": "The energy to part the interface into two relaxed slabs, with the film still strained.", "shortest_distance_across_A": "The shortest distance between an atom of the substrate and one of the film.", "interface_dipole_eV": "How far joining raises the film's levels against the substrate's, from where a common vacuum level puts them."}, "search": ["the learned potential PET-MAD, with D3's dispersion, relaxed 32 placings, and has a work of separation of 0.95 J/m² for this one", "SrCN₂ ends, before relaxing and in one cell of its face, in N, SrC at 0.5 Å, N at 1.0 Å", "InGa₃N₄ ends, before relaxing and in one cell of its face, in InGa₃N₄, InGa₃N₄ at 1.6 Å", "InGa₃N₄'s indices are on its ordered cell's axes, and its (010) is the (11-20) face of its parent wurtzite"], "other_endings": [], "bonding": "shortest distance across 2.09 Å (Ga–N, the film's atom first); contacts within 1.17 times their covalent radii and 0.7 Å of both atoms' shortest: Ga–N 3.0 per nm² at 2.09–2.15 Å, In–N 1.5 per nm² at 2.28–2.32 Å, N–Sr 3.8 per nm² at 2.53–3.06 Å, Ga–Sr 0.8 per nm² at 3.23 Å", "structure": {"cell_A": [[0.0, 11.066, 0.0], [-11.857, 0.0, 0.0], [0.0, 0.0, 53.76]], "symbols": "N Sr C N N Sr C N N Sr C N N Sr C N N Sr C N N Sr C N N Sr C N N Sr C N N Sr C N N Sr C N N Sr C N N Sr C N N Sr C N N Sr C N N Sr C N N Sr C N N Sr C N N Sr C N N Sr C N N Sr C N N Sr C N N Sr C N N Sr C N N Sr C N N Sr C N N Sr C N N Sr C N N Sr C N N Sr C N N Sr C N N Sr C N N Sr C N N Sr C N N Sr C N N Sr C N N Sr C N In Ga Ga Ga N N N N In Ga Ga Ga N N N N In Ga Ga Ga N N N N In Ga Ga Ga N N N N In Ga Ga Ga N N N N In Ga Ga Ga N N N N In Ga Ga Ga N N N N In Ga Ga Ga N N N N In Ga Ga Ga N N N N In Ga Ga Ga N N N N In Ga Ga Ga N N N N In Ga Ga Ga N N N N In Ga Ga Ga N N N N In Ga Ga Ga N N N N In Ga Ga Ga N N N N In Ga Ga Ga N N N N In Ga Ga Ga N N N N In Ga Ga Ga N N N N In Ga Ga Ga N N N N In Ga Ga Ga N N N N In Ga Ga Ga N N N N In Ga Ga Ga N N N N In Ga Ga Ga N N N N In Ga Ga Ga N N N N In Ga Ga Ga N N N N In Ga Ga Ga N N N N In Ga Ga Ga N N N N In Ga Ga Ga N N N N", "substrate_atoms": 144, "positions_from_the_learned_potential_A": [[-3.95, 2.3, 7.37], [-5.93, 3.84, 7.77], [-7.9, 1.14, 7.72], [-7.9, 11.02, 8.1], [-5.93, 3.76, 10.33], [-7.9, 5.4, 10.77], [-5.93, 2.62, 10.8], [-5.93, 1.5, 11.28], [-3.95, 5.19, 13.4], [-5.93, 1.3, 13.91], [-7.9, 4.07, 13.91], [-7.9, 2.94, 14.41], [-5.93, 1.07, 16.52], [-7.9, 2.71, 17.02], [-5.93, 5.48, 17.02], [-5.93, 4.35, 17.53], [-4.01, 2.61, 19.66], [-5.93, 4.32, 20.12], [-7.95, 1.44, 20.15], [-8.05, 0.32, 20.66], [-5.92, 4.76, 22.68], [-7.82, 1.1, 23.21], [-5.86, 3.74, 23.34], [-5.8, 2.64, 23.92], [-3.95, 7.83, 7.37], [-5.93, 9.38, 7.77], [-7.9, 6.67, 7.72], [-7.9, 5.49, 8.1], [-5.93, 9.29, 10.33], [-7.9, 10.93, 10.77], [-5.93, 8.16, 10.8], [-5.93, 7.03, 11.28], [-3.95, 10.72, 13.4], [-5.93, 6.83, 13.91], [-7.9, 9.6, 13.91], [-7.9, 8.48, 14.41], [-5.93, 6.6, 16.52], [-7.9, 8.24, 17.02], [-5.93, 11.01, 17.02], [-5.93, 9.89, 17.53], [-4.03, 8.16, 19.65], [-5.92, 9.91, 20.12], [-7.93, 7.0, 20.1], [-8.03, 5.86, 20.56], [-5.84, 10.22, 22.68], [-7.83, 6.76, 23.05], [-5.8, 9.22, 23.35], [-5.75, 8.11, 23.93], [-11.85, 2.3, 7.37], [-1.97, 3.84, 7.77], [-3.95, 1.14, 7.72], [-3.95, 11.02, 8.1], [-1.98, 3.76, 10.33], [-3.95, 5.4, 10.77], [-1.98, 2.62, 10.8], [-1.98, 1.5, 11.28], [-0.0, 5.19, 13.4], [-1.98, 1.3, 13.91], [-3.95, 4.07, 13.91], [-3.95, 2.94, 14.41], [-1.98, 1.07, 16.52], [-3.95, 2.71, 17.02], [-1.98, 5.48, 17.02], [-1.98, 4.35, 17.53], [-11.85, 2.4, 19.61], [-1.96, 4.12, 20.12], [-3.91, 1.48, 20.13], [-3.82, 0.36, 20.62], [-2.16, 4.79, 23.32], [-3.95, 1.03, 23.2], [-2.01, 3.61, 22.92], [-1.86, 2.51, 22.46], [-11.85, 7.83, 7.37], [-1.97, 9.38, 7.77], [-3.95, 6.67, 7.72], [-3.95, 5.49, 8.1], [-1.98, 9.29, 10.33], [-3.95, 10.93, 10.77], [-1.98, 8.16, 10.8], [-1.98, 7.03, 11.28], [-0.0, 10.72, 13.4], [-1.98, 6.83, 13.91], [-3.95, 9.6, 13.91], [-3.95, 8.48, 14.41], [-1.98, 6.6, 16.52], [-3.95, 8.24, 17.02], [-1.98, 11.01, 17.02], [-1.98, 9.89, 17.53], [-11.85, 7.95, 19.61], [-1.97, 9.64, 20.15], [-3.94, 7.02, 20.08], [-3.87, 5.88, 20.54], [-2.33, 10.29, 23.64], [-3.97, 6.51, 23.08], [-2.15, 9.18, 23.1], [-1.94, 8.14, 22.52], [-7.9, 2.3, 7.37], [-9.88, 3.84, 7.77], [-11.85, 1.14, 7.72], [-11.85, 11.02, 8.1], [-9.88, 3.76, 10.33], [-11.86, 5.4, 10.77], [-9.88, 2.62, 10.8], [-9.88, 1.5, 11.28], [-7.9, 5.19, 13.4], [-9.88, 1.3, 13.91], [0.0, 4.07, 13.91], [-11.86, 2.94, 14.41], [-9.88, 1.07, 16.52], [0.0, 2.71, 17.02], [-9.88, 5.48, 17.02], [-9.88, 4.35, 17.53], [-7.83, 2.57, 19.67], [-9.88, 4.06, 20.17], [-11.84, 1.3, 20.13], [-11.83, 0.19, 20.67], [-9.49, 4.94, 23.63], [-11.79, 0.77, 23.17], [-9.74, 3.8, 23.17], [-9.99, 2.73, 22.67], [-7.9, 7.83, 7.37], [-9.88, 9.38, 7.77], [-11.85, 6.67, 7.72], [-11.85, 5.49, 8.1], [-9.88, 9.29, 10.33], [-11.86, 10.93, 10.77], [-9.88, 8.16, 10.8], [-9.88, 7.03, 11.28], [-7.9, 10.72, 13.4], [-9.88, 6.83, 13.91], [0.0, 9.6, 13.91], [-11.86, 8.48, 14.41], [-9.88, 6.6, 16.52], [0.0, 8.24, 17.02], [-9.88, 11.01, 17.02], [-9.88, 9.89, 17.53], [-7.82, 8.15, 19.68], [-9.89, 9.61, 20.17], [-11.83, 6.84, 20.13], [-11.81, 5.73, 20.67], [-9.45, 10.42, 23.99], [-11.78, 6.37, 23.16], [-9.7, 9.37, 23.38], [-9.97, 8.37, 22.73], [-5.16, 10.21, 46.25], [-3.59, 7.4, 45.99], [-5.03, 4.68, 46.01], [-3.55, 1.89, 45.95], [-5.28, 8.16, 46.22], [-3.46, 5.6, 46.39], [-5.17, 2.82, 46.09], [-3.31, 0.08, 46.25], [-2.28, 4.77, 44.84], [-6.32, 2.04, 44.72], [-8.26, 10.35, 44.78], [-6.33, 7.52, 44.74], [-2.29, 2.61, 44.67], [-6.45, 0.06, 44.82], [-8.26, 8.25, 44.73], [-6.21, 5.51, 44.71], [-5.31, 10.3, 43.14], [-3.36, 7.55, 43.08], [-5.26, 4.79, 43.09], [-3.33, 1.96, 43.07], [-5.31, 8.12, 43.1], [-3.45, 5.57, 43.16], [-5.27, 2.7, 43.08], [-3.25, 11.01, 43.12], [-2.33, 4.76, 41.53], [-6.3, 2.03, 41.53], [-8.24, 10.33, 41.53], [-6.3, 7.49, 41.53], [-2.33, 2.58, 41.53], [-6.44, 0.05, 41.53], [-8.23, 8.25, 41.53], [-6.22, 5.48, 41.53], [-5.3, 10.29, 39.93], [-3.34, 7.56, 39.93], [-5.28, 4.8, 39.93], [-3.33, 1.96, 39.93], [-5.29, 8.11, 39.93], [-3.48, 5.58, 39.93], [-5.27, 2.71, 39.93], [-3.26, 11.02, 39.93], [-2.33, 4.76, 38.34], [-6.3, 2.03, 38.34], [-8.24, 10.33, 38.34], [-6.3, 7.49, 38.34], [-2.33, 2.58, 38.34], [-6.44, 0.05, 38.34], [-8.23, 8.25, 38.34], [-6.22, 5.48, 38.34], [-5.3, 10.29, 36.74], [-3.34, 7.56, 36.74], [-5.28, 4.8, 36.74], [-3.33, 1.96, 36.74], [-5.29, 8.11, 36.74], [-3.48, 5.58, 36.74], [-5.27, 2.71, 36.75], [-3.26, 11.02, 36.74], [-2.33, 4.76, 35.15], [-6.3, 2.03, 35.15], [-8.24, 10.33, 35.15], [-6.3, 7.49, 35.15], [-2.33, 2.58, 35.15], [-6.44, 0.05, 35.15], [-8.23, 8.25, 35.15], [-6.22, 5.48, 35.15], [-5.3, 10.29, 33.55], [-3.34, 7.56, 33.56], [-5.28, 4.8, 33.55], [-3.33, 1.96, 33.55], [-5.29, 8.11, 33.55], [-3.48, 5.58, 33.55], [-5.27, 2.71, 33.56], [-3.26, 11.02, 33.55], [-2.33, 4.76, 31.96], [-6.3, 2.03, 31.96], [-8.24, 10.33, 31.96], [-6.3, 7.49, 31.96], [-2.33, 2.58, 31.96], [-6.44, 0.05, 31.96], [-8.23, 8.25, 31.96], [-6.22, 5.48, 31.96], [-5.3, 10.29, 30.37], [-3.34, 7.56, 30.37], [-5.28, 4.8, 30.37], [-3.33, 1.96, 30.37], [-5.29, 8.11, 30.37], [-3.48, 5.58, 30.37], [-5.27, 2.71, 30.37], [-3.26, 11.02, 30.37], [-2.39, 4.77, 28.71], [-6.32, 2.02, 28.8], [-8.22, 10.32, 28.78], [-6.3, 7.5, 28.79], [-2.35, 2.58, 28.79], [-6.41, 0.03, 28.73], [-8.23, 8.23, 28.81], [-6.21, 5.49, 28.78], [-5.34, 10.33, 26.98], [-3.38, 7.58, 27.18], [-5.35, 4.84, 27.07], [-3.4, 1.95, 27.17], [-5.27, 8.16, 27.21], [-3.51, 5.58, 27.01], [-5.29, 2.72, 27.19], [-3.27, 11.0, 27.09], [-2.22, 4.64, 25.57], [-6.47, 2.0, 25.79], [-8.2, 10.17, 25.7], [-6.43, 7.5, 25.79], [-2.35, 2.55, 25.68], [-6.56, 0.1, 25.45], [-8.19, 8.25, 25.73], [-6.37, 5.6, 25.63], [-11.09, 10.21, 46.25], [-9.52, 7.4, 45.99], [-10.96, 4.68, 46.01], [-9.48, 1.89, 45.95], [-11.21, 8.16, 46.22], [-9.39, 5.6, 46.39], [-11.1, 2.82, 46.09], [-9.24, 0.08, 46.25], [-8.21, 4.77, 44.84], [-0.39, 2.04, 44.72], [-2.33, 10.35, 44.78], [-0.4, 7.52, 44.74], [-8.22, 2.61, 44.67], [-0.52, 0.06, 44.82], [-2.33, 8.25, 44.73], [-0.28, 5.51, 44.71], [-11.24, 10.3, 43.14], [-9.29, 7.55, 43.08], [-11.19, 4.79, 43.09], [-9.26, 1.96, 43.07], [-11.24, 8.12, 43.1], [-9.38, 5.57, 43.16], [-11.2, 2.7, 43.08], [-9.18, 11.01, 43.12], [-8.26, 4.76, 41.53], [-0.37, 2.03, 41.53], [-2.31, 10.33, 41.53], [-0.37, 7.49, 41.53], [-8.25, 2.58, 41.53], [-0.51, 0.05, 41.53], [-2.31, 8.25, 41.53], [-0.29, 5.48, 41.53], [-11.22, 10.29, 39.93], [-9.27, 7.56, 39.93], [-11.21, 4.8, 39.93], [-9.26, 1.96, 39.93], [-11.22, 8.11, 39.93], [-9.4, 5.58, 39.93], [-11.2, 2.71, 39.93], [-9.19, 11.02, 39.93], [-8.26, 4.76, 38.34], [-0.37, 2.03, 38.34], [-2.31, 10.33, 38.34], [-0.37, 7.49, 38.34], [-8.25, 2.58, 38.34], [-0.51, 0.05, 38.34], [-2.31, 8.25, 38.34], [-0.29, 5.48, 38.34], [-11.22, 10.29, 36.74], [-9.27, 7.56, 36.74], [-11.21, 4.8, 36.74], [-9.26, 1.96, 36.74], [-11.22, 8.11, 36.74], [-9.4, 5.58, 36.74], [-11.2, 2.71, 36.75], [-9.19, 11.02, 36.74], [-8.26, 4.76, 35.15], [-0.37, 2.03, 35.15], [-2.31, 10.33, 35.15], [-0.37, 7.49, 35.15], [-8.25, 2.58, 35.15], [-0.51, 0.05, 35.15], [-2.31, 8.25, 35.15], [-0.29, 5.48, 35.15], [-11.22, 10.29, 33.55], [-9.27, 7.56, 33.56], [-11.21, 4.8, 33.55], [-9.26, 1.96, 33.55], [-11.22, 8.11, 33.55], [-9.4, 5.58, 33.55], [-11.2, 2.71, 33.56], [-9.19, 11.02, 33.55], [-8.26, 4.76, 31.96], [-0.37, 2.03, 31.96], [-2.31, 10.33, 31.96], [-0.37, 7.49, 31.96], [-8.25, 2.58, 31.96], [-0.51, 0.05, 31.96], [-2.31, 8.25, 31.96], [-0.29, 5.48, 31.96], [-11.22, 10.29, 30.37], [-9.27, 7.56, 30.37], [-11.21, 4.8, 30.37], [-9.26, 1.96, 30.37], [-11.22, 8.11, 30.37], [-9.4, 5.58, 30.37], [-11.2, 2.71, 30.37], [-9.19, 11.02, 30.37], [-8.26, 4.77, 28.74], [-0.41, 2.02, 28.86], [-2.33, 10.32, 28.75], [-0.39, 7.49, 28.87], [-8.27, 2.58, 28.79], [-0.52, 0.04, 28.75], [-2.32, 8.23, 28.82], [-0.32, 5.48, 28.79], [-11.17, 10.3, 27.11], [-9.24, 7.54, 27.17], [-11.22, 4.83, 27.17], [-9.25, 1.94, 27.16], [-11.16, 8.15, 27.29], [-9.43, 5.56, 27.13], [-11.21, 2.74, 27.23], [-9.18, 11.0, 27.21], [-8.28, 4.65, 25.57], [-0.66, 1.89, 26.11], [-2.1, 10.2, 25.68], [-0.61, 7.41, 26.13], [-8.29, 2.55, 25.64], [-0.45, 0.12, 25.57], [-2.2, 8.28, 25.81], [-0.33, 5.62, 25.68]], "relaxed_positions_A": [[-3.95, 2.3, 7.37], [-5.93, 3.84, 7.77], [-7.9, 1.14, 7.72], [-7.9, 11.02, 8.1], [-5.93, 3.76, 10.33], [-7.9, 5.4, 10.77], [-5.93, 2.62, 10.8], [-5.93, 1.5, 11.28], [-3.95, 5.19, 13.4], [-5.93, 1.3, 13.91], [-7.9, 4.07, 13.91], [-7.9, 2.94, 14.41], [-5.93, 1.07, 16.52], [-7.9, 2.71, 17.02], [-5.93, 5.48, 17.02], [-5.93, 4.35, 17.53], [-4.03, 2.61, 19.65], [-5.93, 4.33, 20.11], [-7.95, 1.42, 20.12], [-8.08, 0.3, 20.61], [-5.93, 4.77, 22.66], [-7.82, 1.09, 23.19], [-5.87, 3.74, 23.3], [-5.8, 2.64, 23.87], [-3.95, 7.83, 7.37], [-5.93, 9.38, 7.77], [-7.9, 6.67, 7.72], [-7.9, 5.49, 8.1], [-5.93, 9.29, 10.33], [-7.9, 10.93, 10.77], [-5.93, 8.16, 10.8], [-5.93, 7.03, 11.28], [-3.95, 10.72, 13.4], [-5.93, 6.83, 13.91], [-7.9, 9.6, 13.91], [-7.9, 8.48, 14.41], [-5.93, 6.6, 16.52], [-7.9, 8.24, 17.02], [-5.93, 11.01, 17.02], [-5.93, 9.89, 17.53], [-4.05, 8.16, 19.64], [-5.91, 9.93, 20.11], [-7.92, 6.98, 20.07], [-8.05, 5.84, 20.51], [-5.85, 10.24, 22.66], [-7.84, 6.75, 23.05], [-5.81, 9.21, 23.3], [-5.75, 8.11, 23.88], [-11.85, 2.3, 7.37], [-1.97, 3.84, 7.77], [-3.95, 1.14, 7.72], [-3.95, 11.02, 8.1], [-1.98, 3.76, 10.33], [-3.95, 5.4, 10.77], [-1.98, 2.62, 10.8], [-1.98, 1.5, 11.28], [0.0, 5.19, 13.4], [-1.98, 1.3, 13.91], [-3.95, 4.07, 13.91], [-3.95, 2.94, 14.41], [-1.98, 1.07, 16.52], [-3.95, 2.71, 17.02], [-1.98, 5.48, 17.02], [-1.98, 4.35, 17.53], [-11.85, 2.37, 19.58], [-1.97, 4.11, 20.14], [-3.91, 1.47, 20.11], [-3.8, 0.35, 20.6], [-2.17, 4.74, 23.26], [-3.93, 1.02, 23.25], [-1.99, 3.56, 22.89], [-1.83, 2.45, 22.44], [-11.85, 7.83, 7.37], [-1.97, 9.38, 7.77], [-3.95, 6.67, 7.72], [-3.95, 5.49, 8.1], [-1.98, 9.29, 10.33], [-3.95, 10.93, 10.77], [-1.98, 8.16, 10.8], [-1.98, 7.03, 11.28], [0.0, 10.72, 13.4], [-1.98, 6.83, 13.91], [-3.95, 9.6, 13.91], [-3.95, 8.48, 14.41], [-1.98, 6.6, 16.52], [-3.95, 8.24, 17.02], [-1.98, 11.01, 17.02], [-1.98, 9.89, 17.53], [-11.85, 7.92, 19.58], [-1.97, 9.61, 20.17], [-3.95, 7.01, 20.06], [-3.86, 5.87, 20.51], [-2.33, 10.24, 23.59], [-3.96, 6.5, 23.11], [-2.13, 9.13, 23.07], [-1.91, 8.08, 22.49], [-7.9, 2.3, 7.37], [-9.88, 3.84, 7.77], [-11.85, 1.14, 7.72], [-11.85, 11.02, 8.1], [-9.88, 3.76, 10.33], [-11.86, 5.4, 10.77], [-9.88, 2.62, 10.8], [-9.88, 1.5, 11.28], [-7.9, 5.19, 13.4], [-9.88, 1.3, 13.91], [0.0, 4.07, 13.91], [-11.86, 2.94, 14.41], [-9.88, 1.07, 16.52], [0.0, 2.71, 17.02], [-9.88, 5.48, 17.02], [-9.88, 4.35, 17.53], [-7.8, 2.56, 19.66], [-9.88, 4.02, 20.18], [-11.84, 1.26, 20.09], [-11.82, 0.14, 20.62], [-9.49, 4.91, 23.56], [-11.76, 0.72, 23.14], [-9.74, 3.77, 23.13], [-10.0, 2.69, 22.63], [-7.9, 7.83, 7.37], [-9.88, 9.38, 7.77], [-11.85, 6.67, 7.72], [-11.85, 5.49, 8.1], [-9.88, 9.29, 10.33], [-11.86, 10.93, 10.77], [-9.88, 8.16, 10.8], [-9.88, 7.03, 11.28], [-7.9, 10.72, 13.4], [-9.88, 6.83, 13.91], [0.0, 9.6, 13.91], [-11.86, 8.48, 14.41], [-9.88, 6.6, 16.52], [0.0, 8.24, 17.02], [-9.88, 11.01, 17.02], [-9.88, 9.89, 17.53], [-7.78, 8.14, 19.67], [-9.88, 9.56, 20.18], [-11.83, 6.8, 20.09], [-11.8, 5.69, 20.62], [-9.44, 10.4, 23.95], [-11.78, 6.33, 23.13], [-9.7, 9.35, 23.34], [-9.98, 8.35, 22.69], [-5.17, 10.19, 46.22], [-3.6, 7.38, 45.96], [-5.04, 4.66, 45.98], [-3.56, 1.88, 45.92], [-5.29, 8.15, 46.19], [-3.48, 5.58, 46.36], [-5.18, 2.8, 46.07], [-3.33, 0.07, 46.22], [-2.29, 4.76, 44.81], [-6.33, 2.03, 44.7], [-8.27, 10.34, 44.75], [-6.34, 7.5, 44.71], [-2.3, 2.6, 44.65], [-6.46, 0.04, 44.79], [-8.27, 8.23, 44.71], [-6.22, 5.49, 44.68], [-5.32, 10.29, 43.11], [-3.37, 7.54, 43.05], [-5.27, 4.77, 43.06], [-3.34, 1.95, 43.04], [-5.32, 8.11, 43.07], [-3.46, 5.55, 43.13], [-5.28, 2.69, 43.05], [-3.26, 11.0, 43.09], [-2.34, 4.74, 41.5], [-6.31, 2.01, 41.5], [-8.25, 10.32, 41.5], [-6.31, 7.48, 41.5], [-2.34, 2.57, 41.5], [-6.45, 0.04, 41.5], [-8.25, 8.23, 41.5], [-6.23, 5.47, 41.5], [-5.31, 10.28, 39.9], [-3.35, 7.55, 39.91], [-5.29, 4.79, 39.9], [-3.34, 1.95, 39.9], [-5.3, 8.1, 39.9], [-3.49, 5.57, 39.9], [-5.28, 2.7, 39.91], [-3.27, 11.0, 39.9], [-2.34, 4.74, 38.31], [-6.31, 2.01, 38.31], [-8.25, 10.32, 38.31], [-6.31, 7.48, 38.31], [-2.34, 2.57, 38.31], [-6.45, 0.04, 38.31], [-8.25, 8.23, 38.31], [-6.23, 5.47, 38.31], [-5.31, 10.28, 36.71], [-3.35, 7.55, 36.72], [-5.29, 4.79, 36.72], [-3.34, 1.95, 36.71], [-5.3, 8.1, 36.71], [-3.49, 5.57, 36.71], [-5.28, 2.7, 36.72], [-3.27, 11.0, 36.72], [-2.34, 4.74, 35.12], [-6.31, 2.01, 35.12], [-8.25, 10.32, 35.12], [-6.31, 7.48, 35.12], [-2.34, 2.57, 35.12], [-6.45, 0.04, 35.12], [-8.25, 8.23, 35.12], [-6.23, 5.47, 35.12], [-5.31, 10.28, 33.53], [-3.35, 7.55, 33.53], [-5.29, 4.79, 33.53], [-3.34, 1.95, 33.53], [-5.3, 8.1, 33.53], [-3.49, 5.57, 33.53], [-5.28, 2.7, 33.53], [-3.27, 11.0, 33.53], [-2.34, 4.74, 31.93], [-6.31, 2.01, 31.93], [-8.25, 10.32, 31.93], [-6.31, 7.48, 31.93], [-2.34, 2.57, 31.93], [-6.45, 0.04, 31.93], [-8.25, 8.23, 31.93], [-6.23, 5.47, 31.93], [-5.31, 10.28, 30.34], [-3.35, 7.55, 30.34], [-5.29, 4.79, 30.34], [-3.34, 1.95, 30.34], [-5.3, 8.1, 30.34], [-3.49, 5.57, 30.34], [-5.28, 2.7, 30.34], [-3.27, 11.0, 30.34], [-2.4, 4.76, 28.68], [-6.34, 2.0, 28.78], [-8.23, 10.3, 28.76], [-6.3, 7.48, 28.77], [-2.37, 2.57, 28.76], [-6.42, 0.02, 28.7], [-8.24, 8.22, 28.78], [-6.22, 5.47, 28.74], [-5.35, 10.31, 26.96], [-3.39, 7.55, 27.16], [-5.36, 4.82, 27.04], [-3.42, 1.94, 27.16], [-5.27, 8.14, 27.19], [-3.52, 5.56, 26.97], [-5.31, 2.71, 27.16], [-3.28, 10.99, 27.06], [-2.22, 4.6, 25.53], [-6.48, 1.98, 25.77], [-8.2, 10.16, 25.68], [-6.43, 7.49, 25.77], [-2.38, 2.52, 25.64], [-6.55, 0.09, 25.41], [-8.19, 8.24, 25.7], [-6.39, 5.59, 25.59], [-11.1, 10.19, 46.22], [-9.53, 7.38, 45.96], [-10.97, 4.66, 45.98], [-9.49, 1.88, 45.92], [-11.22, 8.15, 46.19], [-9.4, 5.58, 46.36], [-11.11, 2.8, 46.07], [-9.25, 0.07, 46.22], [-8.22, 4.76, 44.81], [-0.4, 2.03, 44.7], [-2.34, 10.34, 44.75], [-0.41, 7.5, 44.71], [-8.23, 2.6, 44.65], [-0.53, 0.04, 44.79], [-2.34, 8.23, 44.71], [-0.29, 5.49, 44.68], [-11.25, 10.29, 43.11], [-9.3, 7.54, 43.05], [-11.2, 4.77, 43.06], [-9.27, 1.95, 43.04], [-11.25, 8.11, 43.07], [-9.39, 5.55, 43.13], [-11.21, 2.69, 43.05], [-9.19, 11.0, 43.09], [-8.27, 4.74, 41.5], [-0.39, 2.01, 41.5], [-2.33, 10.32, 41.5], [-0.38, 7.48, 41.5], [-8.27, 2.57, 41.5], [-0.52, 0.04, 41.5], [-2.32, 8.23, 41.5], [-0.3, 5.47, 41.5], [-11.24, 10.28, 39.9], [-9.28, 7.55, 39.91], [-11.22, 4.79, 39.9], [-9.27, 1.95, 39.9], [-11.23, 8.1, 39.9], [-9.41, 5.57, 39.9], [-11.21, 2.7, 39.91], [-9.2, 11.0, 39.9], [-8.27, 4.74, 38.31], [-0.39, 2.01, 38.31], [-2.33, 10.32, 38.31], [-0.38, 7.48, 38.31], [-8.27, 2.57, 38.31], [-0.52, 0.04, 38.31], [-2.32, 8.23, 38.31], [-0.3, 5.47, 38.31], [-11.24, 10.28, 36.71], [-9.28, 7.55, 36.72], [-11.22, 4.79, 36.72], [-9.27, 1.95, 36.71], [-11.23, 8.1, 36.71], [-9.41, 5.57, 36.71], [-11.21, 2.7, 36.72], [-9.2, 11.0, 36.72], [-8.27, 4.74, 35.12], [-0.39, 2.01, 35.12], [-2.33, 10.32, 35.12], [-0.38, 7.48, 35.12], [-8.27, 2.57, 35.12], [-0.52, 0.04, 35.12], [-2.32, 8.23, 35.12], [-0.3, 5.47, 35.12], [-11.24, 10.28, 33.53], [-9.28, 7.55, 33.53], [-11.22, 4.79, 33.53], [-9.27, 1.95, 33.53], [-11.23, 8.1, 33.53], [-9.41, 5.57, 33.53], [-11.21, 2.7, 33.53], [-9.2, 11.0, 33.53], [-8.27, 4.74, 31.93], [-0.39, 2.01, 31.93], [-2.33, 10.32, 31.93], [-0.38, 7.48, 31.93], [-8.27, 2.57, 31.93], [-0.52, 0.04, 31.93], [-2.32, 8.23, 31.93], [-0.3, 5.47, 31.93], [-11.24, 10.28, 30.34], [-9.28, 7.55, 30.34], [-11.22, 4.79, 30.34], [-9.27, 1.95, 30.34], [-11.23, 8.1, 30.34], [-9.41, 5.57, 30.34], [-11.21, 2.7, 30.34], [-9.2, 11.0, 30.34], [-8.27, 4.75, 28.71], [-0.42, 2.01, 28.84], [-2.34, 10.31, 28.73], [-0.39, 7.47, 28.84], [-8.28, 2.57, 28.76], [-0.53, 0.03, 28.71], [-2.33, 8.21, 28.78], [-0.33, 5.46, 28.76], [-11.18, 10.28, 27.08], [-9.25, 7.52, 27.14], [-11.22, 4.8, 27.13], [-9.26, 1.92, 27.13], [-11.17, 8.13, 27.25], [-9.43, 5.55, 27.09], [-11.23, 2.72, 27.2], [-9.18, 10.99, 27.17], [-8.29, 4.62, 25.53], [-0.69, 1.85, 26.09], [-2.11, 10.16, 25.66], [-0.63, 7.37, 26.11], [-8.3, 2.53, 25.6], [-0.46, 0.09, 25.53], [-2.23, 8.25, 25.78], [-0.34, 5.59, 25.64]], "largest_force_eV_per_A": 0.076}, "notes_on_the_results": {"warnings": ["The joined cell has rearranged, moving an atom of N in SrCN₂ by 1.6 Å, and another search could end elsewhere."]}, "run_times": ["structure search with the learned potential PET-MAD and D3 (368 atoms): 1,495 s on 16 vCPUs (AMD EPYC).", "r²SCAN+rVV10 potentials and edges of a bulk crystal in our DFT code, 2 runs (4 to 8 atoms): 8 to 13 s each on 16 vCPUs (AMD EPYC).", "HSE06 band edges of a bulk crystal in our DFT code, 2 runs (4 to 8 atoms): 6 to 9 s each on 16 vCPUs (AMD EPYC, Intel Xeon).", "r²SCAN+rVV10 relaxation of a slab in our DFT code, 3 runs (144 to 368 atoms): 104 to 1,850 s each on 16 vCPUs (AMD EPYC, Intel Xeon).", "r²SCAN+rVV10 single point of a slab in our DFT code, 3 runs (144 to 368 atoms): 150 to 527 s each on 16 vCPUs (Intel Xeon)."]}